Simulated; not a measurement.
{"series": "Ordered monolayers: R–OH → RO* + H*; bare β-Ga₂O₃(010), rebuilt into ridges; 2.91 molecules per nm²", "what_changes": "the tail", "about": "These values are gathered from the members' own records, and the series may have further members that aren't given here. A pair of members is compared in the methods that have both. The methods disagree on it if two put it in opposite orders, each by more than any stated margin, and it's otherwise too close to tell if one is within that margin. Signs are counted likewise. A percentage is null where the mean size is within the margin. Agreement between methods doesn't show that they're right.", "quantities": [{"quantity": "the energy of the equation, per molecule, in eV", "methods_and_checks": ["Plane-wave PAW DFT in VASP 6.6.1, at 0 K with no vibrations. rev-vdW-DF2 relaxed the structures, and r²SCAN+rVV10, optB88-vdW and BEEF-vdW are single points on those. These calculations missed our marks against measured monolayers, as their changes of work function are off by 69 to 87%, mostly too negative, and their energies are unchecked. A second, harder search of 55 random layers found a packing over 0.1 eV lower for 3 of them, by up to 0.3 eV (16%). It moved their changes of work function, which depend strongly on the packing, by about 0.14 eV (12%) on average, and by up to 1.6 eV."], "members": [{"member": "R = butyl", "note": "One of the face's O has moved by 2.7 Å under the layer, and the values include that change of the face.", "rev-vdW-DF2": -1.83, "r²SCAN+rVV10": -2.09, "optB88-vdW": -2.03, "BEEF-vdW": -1.58}, {"member": "R = phenyl", "rev-vdW-DF2": -1.9, "r²SCAN+rVV10": -2.19, "optB88-vdW": -2.09, "BEEF-vdW": -1.68}, {"member": "R = octyl", "note": "One of the face's O has moved by 2.7 Å under the layer, and the values include that change of the face.", "rev-vdW-DF2": -2.14, "r²SCAN+rVV10": -2.4, "optB88-vdW": -2.46, "BEEF-vdW": -1.85}, {"member": "R = 1H,1H,2H,2H-perfluorodecyl", "note": "One of the face's Ga has moved by 1.2 Å under the layer, and the values include that change of the face.", "rev-vdW-DF2": -2.21, "r²SCAN+rVV10": -2.71, "optB88-vdW": -2.7}, {"member": "R = dodecyl", "note": "One of the face's O has moved by 2.7 Å under the layer, and the values include that change of the face.", "rev-vdW-DF2": -2.42, "r²SCAN+rVV10": -2.67, "optB88-vdW": -2.87, "BEEF-vdW": -2.12}, {"member": "R = octadecyl", "rev-vdW-DF2": -2.92, "r²SCAN+rVV10": -3.15, "optB88-vdW": -3.57, "BEEF-vdW": -2.6}]}, {"quantity": "the change of work function, in eV", "methods_and_checks": ["Plane-wave PAW DFT in VASP 6.6.1, at 0 K with no vibrations. rev-vdW-DF2 relaxed the structures, and r²SCAN+rVV10, optB88-vdW and BEEF-vdW are single points on those. These calculations missed our marks against measured monolayers, as their changes of work function are off by 69 to 87%, mostly too negative, and their energies are unchecked. A second, harder search of 55 random layers found a packing over 0.1 eV lower for 3 of them, by up to 0.3 eV (16%). It moved their changes of work function, which depend strongly on the packing, by about 0.14 eV (12%) on average, and by up to 1.6 eV."], "members": [{"member": "R = butyl", "note": "One of the face's O has moved by 2.7 Å under the layer, and the values include that change of the face.", "r²SCAN+rVV10": -1.0}, {"member": "R = phenyl", "rev-vdW-DF2": -0.7, "r²SCAN+rVV10": -0.67, "optB88-vdW": -0.7, "BEEF-vdW": -0.64}, {"member": "R = octyl", "note": "One of the face's O has moved by 2.7 Å under the layer, and the values include that change of the face."}, {"member": "R = 1H,1H,2H,2H-perfluorodecyl", "note": "One of the face's Ga has moved by 1.2 Å under the layer, and the values include that change of the face."}, {"member": "R = dodecyl", "note": "One of the face's O has moved by 2.7 Å under the layer, and the values include that change of the face.", "rev-vdW-DF2": -1.0, "optB88-vdW": -1.0}, {"member": "R = octadecyl"}]}]}